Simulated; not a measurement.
{"material": "P6₃/mmc BaAgP(10-10) on F-43m CdTe(100)", "family": "junctions of semiconductors and insulators", "design": {"substrate": "CdTe", "film": "BaAgP", "fit": 1}, "method": "One abrupt interface between two stoichiometric slabs in vacuum, at 0 K, with the film strained to the substrate. Indices are on the axes of each space group's standard setting. Each crystal was relaxed beforehand in r²SCAN+rVV10 in VASP. The learned potential PET-MAD ranked its faces and endings, and with D3 chose the arrangement, and but for magnetic metals and some other magnets set the film's thinning and inner displacements and each slab's far face, which DFT holds as they are. r²SCAN+rVV10 in our DFT code (PAW, 480 eV, dipole correction) relaxed up to 6 Å on each side of the interface, and the same atoms of each slab alone, for up to three pairs of endings. The values are those of the pair with the highest work of separation less the cost of its two cuts, which is the potential's less what the bare slabs gain in DFT. Band edges are those of the unstrained bulk crystals in HSE06, plus any spin–orbit shift from r²SCAN in VASP, lined up by the atoms' potentials in each slab's middle, and followed to the interface along any field there.", "check_against_measurements": {"summary": "The valence offsets were compared with published measurements on 103 pairs, whatever face was measured, and the conduction offsets on 40, many of them derived from measured gaps. They were 0.91 and 0.93 eV off (root mean square). Half of the valence offsets were within 0.38 eV, but 19 missed by over 1 eV, and the worst by 3.9 eV. Sorted afterwards, those with a face that is said to be made neutral by a partly filled plane, or with a warning of a field, did no better than predicting no change, and those with a gap of over 6 eV were about 1.2 eV off. The work and the dipole are unchecked. About a fifth of the library was added after this comparison: most of its magnets, ordered alloys and semimetals, every crystal of over 24 atoms, and those with Pr, Nd or a noble gas.", "properties": {"valence offset": {"bar": "missed, with a mean error in a change of 0.92 eV, against a bar of 0.35 and 1.76 for predicting no change", "least_change_taken_as_resolved": "0.95 eV"}, "conduction offset": {"bar": "missed, with a mean error in a change of 0.70 eV, against a bar of 0.35 and 1.42 for predicting no change", "least_change_taken_as_resolved": "0.95 eV"}}}, "known_limit": "Our DFT code often warns that a k-mesh, which is shifted off Γ, lacks the crystal's symmetry. For 107 bulk crystals with that warning, the HSE06 gaps were within 0.1 eV of VASP's. Its effect on the slabs is untested.", "warnings": ["Nothing tests how far the two crystals would react in time, or whether this interface could be grown. Other faces, endings or oxygen contents can give very different values."], "caution": "Some of these results are doubtful; see the notes after them.", "substrate": {"formula": "CdTe", "space_group": "F-43m", "lattice_lengths_A": [6.527, 6.527, 6.527], "face": "(100)", "cells_in_the_ending": 2, "outer_planes_before_relaxing": "Cd, Te₂ at 1.6 Å", "on_the_relaxed_bare_face": "each element's outermost atom lies at a depth of 0.0 Å for Cd and 0.0 Å for Te", "hse06_gap_eV": 1.29, "r2scan_rvv10_gap_without_spin_orbit_coupling_eV": 1.17, "spin_orbit_coupling_included": true, "bare_ionisation_energy_eV": 5.3, "bare_electron_affinity_eV": 4.01}, "film": {"formula": "BaAgP", "space_group": "P6_3/mmc", "lattice_lengths_A": [4.484, 4.484, 8.865], "face": "(10-10)", "cells_in_the_ending": 1, "outer_planes_before_relaxing": "Ag, P at 1.3 Å, Ba₂ at 2.6 Å", "on_the_relaxed_bare_face": "each element's outermost atom lies at a depth of 0.0 Å for Ag, 0.8 Å for P and 2.2 Å for Ba", "note": "The lattice lengths are the unstrained crystal's, and the bare levels the strained film's.", "hse06_gap_eV": 0.73, "r2scan_rvv10_gap_without_spin_orbit_coupling_eV": 0.39, "spin_orbit_coupling_included": true, "bare_ionisation_energy_eV": 3.79, "bare_electron_affinity_eV": 3.05}, "fit": "2 cells of BaAgP(10-10) on 4 of CdTe(100), with [1-210] along [01-1], in 85.2 Å² and 128 atoms; the film is strained by +4.1% and +2.9% in the plane and −1.8% along its normal", "values": {"valence_offset_eV": 1.15, "conduction_offset_eV": 0.6, "work_of_separation_J_per_m2": 0.77, "shortest_distance_across_A": 2.59, "interface_dipole_eV": -0.36, "alignment": "staggered (type II), with the lower conduction edge in CdTe and the higher valence edge in BaAgP"}, "standard_errors": {"valence_offset_eV": 0.2, "conduction_offset_eV": 0.2, "interface_dipole_eV": 0.2}, "definitions": {"valence_offset_eV": "The film's valence edge less the substrate's.", "conduction_offset_eV": "The film's conduction edge less the substrate's.", "work_of_separation_J_per_m2": "The energy to part the interface into two relaxed slabs, with the film still strained.", "shortest_distance_across_A": "The shortest distance between an atom of the substrate and one of the film.", "interface_dipole_eV": "How far joining raises the film's levels against the substrate's, from where a common vacuum level puts them.", "standard_errors": "Rough allowances for tied endings, a field in a slab, charge in r²SCAN's bands or a semimetal's gap on the k-mesh. They aren't statistical, and leave out the method's own error."}, "search": ["the learned potential PET-MAD, with D3's dispersion, relaxed 32 placings of 2 pairs of endings, and has a work of separation of 0.79 J/m² for this one", "CdTe(100) is made neutral by a partly filled outer plane, and ends, before relaxing and in 2 cells of its face, in Cd, Te₂ at 1.6 Å", "BaAgP ends, before relaxing and in one cell of its face, in Ag, P at 1.3 Å, Ba₂ at 2.6 Å"], "other_endings": ["in the same DFT with CdTe ending in Te, Cd₂ at 1.6 Å, which ranks 0.22 J/m² behind: valence offset +1.31 eV, conduction offset +0.75 eV, dipole −1.19 eV and work of separation 0.80 J/m², with a bare ionisation energy of 6.28 eV for CdTe and P–Cd nearest across (its joined cell's furthest atom, of Te, moved 0.83 Å; less sure, for charge in r²SCAN's own bands)"], "bonding": "shortest distance across 2.59 Å (P–Cd, the film's atom first); contacts within 1.17 times their covalent radii and 0.7 Å of both atoms' shortest: P–Cd 2.3 per nm² at 2.59 Å, Ag–Te 4.7 per nm² at 2.96–2.97 Å, Ag–Cd 7.0 per nm² at 3.09–3.17 Å", "structure": {"cell_A": [[0.0, 9.23, 0.0], [-9.23, 0.0, 0.0], [0.0, 0.0, 60.48]], "symbols": "Cd Te Te Cd Cd Te Te Cd Cd Te Te Cd Cd Te Te Cd Cd Te Te Cd Cd Te Te Cd Cd Te Te Cd Cd Te Te Cd Cd Te Te Cd Cd Te Te Cd Cd Te Te Cd Cd Te Te Cd Cd Te Te Cd Cd Te Te Cd Ag P Ba Ba Ag P Ag P Ba Ba Ag P Ag P Ba Ba Ag P Ag P Ba Ba Ag P Ag P Ba Ba Ag P Ag P Ba Ba P Ag Ag P Ba Ba Ag P Ag P Ba Ba Ag P Ag P Ba Ba Ag P Ag P Ba Ba Ag P Ag P Ba Ba Ag P Ag P Ba Ba P Ag", "substrate_atoms": 56, "positions_from_the_learned_potential_A": [[-6.93, 2.3, 7.87], [-0.32, 2.31, 7.9], [-8.91, 6.92, 7.9], [-4.61, 4.62, 9.58], [-9.23, 4.62, 9.58], [-6.92, 4.6, 11.23], [-2.31, 4.63, 11.23], [-2.31, 6.92, 12.86], [-2.31, 2.31, 12.86], [0.0, 2.31, 14.49], [-0.0, 6.92, 14.49], [-0.0, 0.0, 16.12], [0.0, 4.62, 16.12], [-6.92, 4.62, 17.75], [-2.31, 4.62, 17.75], [-2.31, 6.92, 19.38], [-2.31, 2.31, 19.38], [-0.0, 2.31, 21.01], [-0.0, 6.92, 21.01], [-0.0, 0.0, 22.65], [0.0, 4.62, 22.65], [-6.94, 4.62, 24.35], [-2.3, 4.6, 24.22], [-6.93, 2.31, 25.99], [-6.91, 6.92, 25.98], [-0.17, 2.02, 27.6], [-0.15, 7.23, 27.59], [-8.84, 4.62, 28.33], [-2.31, 6.92, 7.87], [-4.94, 6.93, 7.9], [-4.3, 2.31, 7.9], [-9.23, 0.0, 9.58], [-4.62, 0.0, 9.58], [-2.31, 9.22, 11.23], [-6.92, 0.01, 11.23], [-6.92, 2.31, 12.86], [-6.92, 6.92, 12.86], [-4.62, 6.92, 14.49], [-4.62, 2.31, 14.49], [-4.62, 4.62, 16.12], [-4.62, 0.0, 16.12], [-2.31, 0.0, 17.75], [-6.92, 0.0, 17.75], [-6.92, 2.31, 19.38], [-6.92, 6.92, 19.38], [-4.62, 6.92, 21.01], [-4.62, 2.31, 21.01], [-4.62, 4.62, 22.65], [-4.62, 0.0, 22.65], [-2.32, 9.21, 24.22], [-6.91, 0.01, 24.35], [-2.29, 6.9, 25.78], [-2.3, 2.29, 25.78], [-4.44, 6.63, 27.59], [-4.44, 2.6, 27.59], [-5.0, 9.23, 28.32], [-2.29, 9.23, 52.61], [-2.29, 2.3, 51.73], [-9.2, 9.22, 50.4], [-4.61, 9.21, 50.4], [-2.3, 6.91, 49.19], [-6.91, 6.91, 49.24], [-6.9, 9.22, 47.91], [-2.29, 9.22, 47.96], [-9.21, 2.29, 46.65], [-4.6, 2.29, 46.65], [-2.29, 9.22, 45.38], [-6.91, 9.21, 45.37], [-6.91, 2.29, 44.11], [-2.29, 2.29, 44.12], [-9.21, 9.22, 42.84], [-4.6, 9.21, 42.84], [-2.29, 6.91, 41.57], [-6.91, 6.91, 41.56], [-6.91, 9.22, 40.3], [-2.29, 9.22, 40.31], [-9.21, 2.29, 39.03], [-4.6, 2.29, 39.03], [-2.29, 9.22, 37.76], [-6.91, 9.21, 37.74], [-6.91, 2.29, 36.48], [-2.29, 2.29, 36.5], [-9.21, 9.22, 35.21], [-4.6, 9.21, 35.21], [-2.29, 6.9, 33.93], [-6.9, 6.91, 33.94], [-6.84, 9.22, 32.8], [-2.28, 9.22, 32.65], [-0.04, 2.24, 31.35], [-4.55, 2.36, 31.34], [-6.72, 9.21, 30.31], [-6.91, 2.29, 29.1], [-2.29, 4.61, 52.61], [-2.29, 6.92, 51.73], [-9.2, 4.6, 50.4], [-4.61, 4.6, 50.4], [-2.3, 2.29, 49.19], [-6.91, 2.3, 49.24], [-6.9, 4.61, 47.91], [-2.29, 4.6, 47.96], [-9.21, 6.91, 46.65], [-4.6, 6.91, 46.65], [-2.29, 4.6, 45.38], [-6.91, 4.6, 45.37], [-6.91, 6.91, 44.11], [-2.29, 6.91, 44.12], [-9.21, 4.6, 42.84], [-4.6, 4.6, 42.84], [-2.29, 2.29, 41.57], [-6.91, 2.29, 41.56], [-6.91, 4.6, 40.3], [-2.29, 4.6, 40.31], [-9.21, 6.91, 39.03], [-4.6, 6.91, 39.03], [-2.29, 4.6, 37.76], [-6.91, 4.6, 37.74], [-6.91, 6.91, 36.48], [-2.29, 6.91, 36.5], [-9.21, 4.6, 35.21], [-4.6, 4.6, 35.21], [-2.29, 2.29, 33.93], [-6.91, 2.3, 33.94], [-6.97, 4.6, 32.8], [-2.32, 4.6, 32.65], [-0.03, 6.97, 31.35], [-4.54, 6.85, 31.34], [-7.11, 4.59, 30.31], [-6.91, 6.9, 29.12]], "relaxed_positions_A": [[-6.93, 2.3, 7.87], [-0.32, 2.31, 7.9], [-8.91, 6.92, 7.9], [-4.61, 4.62, 9.58], [-9.23, 4.62, 9.58], [-6.92, 4.6, 11.23], [-2.31, 4.63, 11.23], [-2.31, 6.92, 12.86], [-2.31, 2.31, 12.86], [0.0, 2.31, 14.49], [0.0, 6.92, 14.49], [0.0, 0.0, 16.12], [0.0, 4.62, 16.12], [-6.92, 4.62, 17.75], [-2.31, 4.62, 17.75], [-2.31, 6.92, 19.38], [-2.31, 2.31, 19.38], [0.0, 2.31, 21.01], [0.0, 6.92, 21.01], [0.0, 0.0, 22.65], [0.0, 4.62, 22.65], [-6.94, 4.62, 24.33], [-2.3, 4.61, 24.21], [-6.92, 2.31, 26.01], [-6.92, 6.92, 26.01], [-0.16, 2.02, 27.57], [-0.15, 7.22, 27.57], [-8.81, 4.62, 28.34], [-2.31, 6.92, 7.87], [-4.94, 6.93, 7.9], [-4.3, 2.31, 7.9], [-9.23, 0.0, 9.58], [-4.62, 0.0, 9.58], [-2.31, 9.22, 11.23], [-6.92, 0.01, 11.23], [-6.92, 2.31, 12.86], [-6.92, 6.92, 12.86], [-4.62, 6.92, 14.49], [-4.62, 2.31, 14.49], [-4.62, 4.62, 16.12], [-4.62, 0.0, 16.12], [-2.31, 0.0, 17.75], [-6.92, 0.0, 17.75], [-6.92, 2.31, 19.38], [-6.92, 6.92, 19.38], [-4.62, 6.92, 21.01], [-4.62, 2.31, 21.01], [-4.62, 4.62, 22.65], [-4.62, 0.0, 22.65], [-2.32, 9.22, 24.21], [-6.91, 0.0, 24.33], [-2.29, 6.91, 25.78], [-2.31, 2.3, 25.77], [-4.45, 6.63, 27.56], [-4.45, 2.6, 27.57], [-5.02, 9.23, 28.33], [-2.29, 9.23, 52.63], [-2.29, 2.3, 51.75], [-9.2, 9.22, 50.42], [-4.62, 9.21, 50.42], [-2.3, 6.91, 49.21], [-6.91, 6.91, 49.26], [-6.91, 9.22, 47.93], [-2.29, 9.22, 47.97], [-9.22, 2.3, 46.67], [-4.6, 2.29, 46.67], [-2.29, 9.22, 45.4], [-6.91, 9.22, 45.38], [-6.91, 2.3, 44.12], [-2.3, 2.3, 44.14], [-9.22, 9.22, 42.85], [-4.6, 9.22, 42.85], [-2.29, 6.91, 41.58], [-6.91, 6.91, 41.57], [-6.91, 9.22, 40.31], [-2.3, 9.22, 40.33], [-9.22, 2.3, 39.04], [-4.6, 2.29, 39.04], [-2.29, 9.22, 37.77], [-6.91, 9.22, 37.76], [-6.91, 2.3, 36.5], [-2.3, 2.3, 36.51], [-9.22, 9.22, 35.23], [-4.6, 9.22, 35.23], [-2.3, 6.91, 33.95], [-6.91, 6.91, 33.93], [-6.85, 9.22, 32.8], [-2.29, 9.22, 32.65], [-0.07, 2.26, 31.39], [-4.53, 2.34, 31.39], [-6.71, 9.21, 30.3], [-6.92, 2.29, 29.18], [-2.29, 4.61, 52.63], [-2.29, 6.92, 51.75], [-9.2, 4.61, 50.42], [-4.62, 4.6, 50.42], [-2.3, 2.3, 49.21], [-6.91, 2.3, 49.26], [-6.91, 4.61, 47.93], [-2.29, 4.61, 47.97], [-9.22, 6.91, 46.67], [-4.6, 6.91, 46.67], [-2.29, 4.6, 45.4], [-6.91, 4.6, 45.38], [-6.91, 6.91, 44.12], [-2.3, 6.91, 44.14], [-9.22, 4.6, 42.85], [-4.6, 4.6, 42.85], [-2.29, 2.3, 41.58], [-6.91, 2.29, 41.57], [-6.91, 4.6, 40.31], [-2.3, 4.6, 40.33], [-9.22, 6.91, 39.04], [-4.6, 6.91, 39.04], [-2.29, 4.6, 37.77], [-6.91, 4.6, 37.76], [-6.91, 6.91, 36.5], [-2.3, 6.91, 36.51], [-9.22, 4.6, 35.23], [-4.6, 4.6, 35.23], [-2.3, 2.29, 33.95], [-6.91, 2.3, 33.93], [-6.97, 4.6, 32.8], [-2.3, 4.6, 32.65], [-0.07, 6.95, 31.39], [-4.52, 6.87, 31.39], [-7.12, 4.59, 30.3], [-6.91, 6.9, 29.18]], "largest_force_eV_per_A": 0.022}, "notes_on_the_results": {"warnings": ["CdTe's bare levels, and so the dipole, are those of its partly filled plane, and may be far from a real surface's. So may the line-up, where the crystals hardly bond.", "In the slab of BaAgP, the elements' potentials have shifted from the bulk's by amounts that differ by 0.36 eV, and their mean places its edges.", "In r²SCAN's narrower gaps the two crystals' bands overlap, so charge that passes between them may make the offsets too small.", "Alone, the slab of CdTe has rearranged, moving an atom of Cd by 1.5 Å. Its bare levels are that slab's, and the work is measured against it."]}, "run_times": ["structure search with the learned potential PET-MAD and D3 (128 atoms): 274 s on 16 vCPUs (AMD EPYC).", "r²SCAN+rVV10 potentials and edges of a bulk crystal in our DFT code, 2 runs (2 to 6 atoms): 4 to 8 s each on 16 vCPUs (AMD EPYC).", "HSE06 band edges of a bulk crystal in our DFT code, 2 runs (2 to 6 atoms): 8 to 9 s each on 16 vCPUs (AMD EPYC).", "r²SCAN+rVV10 relaxation of a slab in our DFT code, 5 runs (56 to 128 atoms): 80 to 416 s each on 16 vCPUs (AMD EPYC, Intel Xeon).", "r²SCAN+rVV10 single point of a slab in our DFT code, 5 runs (56 to 128 atoms): 33 to 230 s each on 16 vCPUs (AMD EPYC, Intel Xeon)."]}